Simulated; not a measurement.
{"material": "F-43m InSb(110) on Pna2₁ BeSiN₂(010)", "family": "junctions of semiconductors and insulators", "design": {"substrate": "BeSiN2", "film": "InSb", "fit": 1}, "method": "One abrupt interface between two stoichiometric slabs in vacuum, at 0 K, with the film strained to the substrate. Indices are on the axes of each space group's standard setting. Each crystal was relaxed beforehand in r²SCAN+rVV10 in VASP. The learned potential PET-MAD ranked its faces and endings, and with D3 chose the arrangement, and but for magnetic metals and some other magnets set the film's thinning and inner displacements and each slab's far face, which DFT holds as they are. r²SCAN+rVV10 in our DFT code (PAW, 480 eV, dipole correction) relaxed up to 6 Å on each side of the interface, and the same atoms of each slab alone, for up to three pairs of endings. The values are those of the pair with the highest work of separation less the cost of its two cuts, which is the potential's less what the bare slabs gain in DFT. Band edges are those of the unstrained bulk crystals in HSE06, plus any spin–orbit shift from r²SCAN in VASP, lined up by the atoms' potentials in each slab's middle, and followed to the interface along any field there.", "check_against_measurements": {"summary": "The valence offsets were compared with published measurements on 103 pairs, whatever face was measured, and the conduction offsets on 40, many of them derived from measured gaps. They were 0.91 and 0.93 eV off (root mean square). Half of the valence offsets were within 0.38 eV, but 19 missed by over 1 eV, and the worst by 3.9 eV. Sorted afterwards, those with a face that is said to be made neutral by a partly filled plane, or with a warning of a field, did no better than predicting no change, and those with a gap of over 6 eV were about 1.2 eV off. The work and the dipole are unchecked. About a fifth of the library was added after this comparison: most of its magnets, ordered alloys and semimetals, every crystal of over 24 atoms, and those with Pr, Nd or a noble gas.", "properties": {"valence offset": {"bar": "missed, with a mean error in a change of 0.92 eV, against a bar of 0.35 and 1.76 for predicting no change", "least_change_taken_as_resolved": "0.95 eV"}, "conduction offset": {"bar": "missed, with a mean error in a change of 0.70 eV, against a bar of 0.35 and 1.42 for predicting no change", "least_change_taken_as_resolved": "0.95 eV"}}}, "known_limit": "Our DFT code often warns that a k-mesh, which is shifted off Γ, lacks the crystal's symmetry. For 107 bulk crystals with that warning, the HSE06 gaps were within 0.1 eV of VASP's. Its effect on the slabs is untested.", "warnings": ["Nothing tests how far the two crystals would react in time, or whether this interface could be grown. Other faces, endings or oxygen contents can give very different values."], "caution": "Some of these results are doubtful; see the notes after them.", "substrate": {"formula": "BeSiN2", "space_group": "Pna2_1", "lattice_lengths_A": [4.969, 5.739, 4.672], "face": "(010)", "cells_in_the_ending": 1, "outer_planes_before_relaxing": "BeSiN₂, BeSiN₂ at 1.5 Å, BeSiN₂ at 2.9 Å", "on_the_relaxed_bare_face": "each element's outermost atom lies at a depth of 0.0 Å for N, 0.2 Å for Be and 0.2 Å for Si", "hse06_gap_eV": 6.5, "r2scan_rvv10_gap_without_spin_orbit_coupling_eV": 5.76, "spin_orbit_coupling_included": false, "bare_ionisation_energy_eV": 7.73, "bare_electron_affinity_eV": 1.23}, "film": {"formula": "InSb", "space_group": "F-43m", "lattice_lengths_A": [6.528, 6.528, 6.528], "face": "(110)", "cells_in_the_ending": 1, "outer_planes_before_relaxing": "InSb, InSb at 2.3 Å", "on_the_relaxed_bare_face": "each element's outermost atom lies at a depth of 0.0 Å for Sb and 0.8 Å for In", "note": "The lattice lengths are the unstrained crystal's, and the bare levels the strained film's.", "hse06_gap_eV": 0.09, "r2scan_rvv10_gap_without_spin_orbit_coupling_eV": 0.09, "spin_orbit_coupling_included": true, "bare_ionisation_energy_eV": 4.64, "bare_electron_affinity_eV": 4.55}, "fit": "3 cells of InSb(110) on 4 of BeSiN₂(010), with [1-10] along [001], in 92.9 Å² and 252 atoms; the film is strained by +1.5% and +1.2% in the plane and −1.0% along its normal", "values": {"valence_offset_eV": 2.38, "conduction_offset_eV": -4.04, "work_of_separation_J_per_m2": 0.67, "shortest_distance_across_A": 2.14, "interface_dipole_eV": -0.72, "alignment": "straddling (type I), with the lower conduction edge in InSb and the higher valence edge in InSb"}, "standard_errors": {}, "definitions": {"valence_offset_eV": "The film's valence edge less the substrate's.", "conduction_offset_eV": "The film's conduction edge less the substrate's.", "work_of_separation_J_per_m2": "The energy to part the interface into two relaxed slabs, with the film still strained.", "shortest_distance_across_A": "The shortest distance between an atom of the substrate and one of the film.", "interface_dipole_eV": "How far joining raises the film's levels against the substrate's, from where a common vacuum level puts them."}, "search": ["the learned potential PET-MAD, with D3's dispersion, relaxed 32 placings of 2 pairs of endings, and has a work of separation of 0.65 J/m² for this one", "BeSiN₂ ends, before relaxing and in one cell of its face, in BeSiN₂, BeSiN₂ at 1.5 Å, BeSiN₂ at 2.9 Å", "InSb ends, before relaxing and in one cell of its face, in InSb, InSb at 2.3 Å"], "other_endings": ["in the same DFT with BeSiN₂ ending in another arrangement of the same planes, which ranks 0.21 J/m² behind: valence offset +2.59 eV, conduction offset −3.82 eV, dipole −0.41 eV and work of separation 0.51 J/m², with a bare ionisation energy of 7.64 eV for BeSiN₂ and In–N nearest across (its joined cell's furthest atom, of In, moved 1.28 Å; less sure, for a rearranged joined cell)"], "bonding": "shortest distance across 2.14 Å (Sb–N, the film's atom first); contacts within 1.17 times their covalent radii and 0.7 Å of both atoms' shortest: Sb–N 1.1 per nm² at 2.14 Å, In–N 3.2 per nm² at 2.29–2.48 Å, In–Si 1.1 per nm² at 2.54 Å, Sb–Si 3.2 per nm² at 2.59–2.69 Å, In–Be 2.2 per nm² at 2.68–2.72 Å", "structure": {"cell_A": [[4.672, 0.0, 0.0], [0.0, 19.878, 0.0], [0.0, 0.0, 51.84]], "symbols": "N Be Si N N Si Be N N Be Si N N Si Be N N Be Si N N Si Be N N Be Si N N Si Be N N Be Si N N Si Be N N Be Si N N Si Be N N Be Si N N Si Be N N Be Si N N Si Be N N Be Si N N Si Be N N Be Si N N Si Be N N Be Si N N Si Be N N Be Si N N Si Be N N Be Si N N Si Be N N Be Si N N Si Be N N Be Si N N Si Be N N Be Si N N Si Be N N Be Si N N Si Be N N Be Si N N Si Be N N Be Si N N Si Be N N Be Si N N Si Be N N Be Si N N Si Be N N Be Si N N Si Be N N Be Si N N Si Be N N Be Si N N Si Be N In Sb In Sb In Sb In Sb In Sb In Sb In Sb In Sb In Sb In Sb In Sb In Sb In Sb In Sb In Sb In Sb In Sb In Sb In Sb In Sb In Sb In Sb In Sb In Sb In Sb In Sb In Sb In Sb In Sb In Sb", "substrate_atoms": 192, "positions_from_the_learned_potential_A": [[2.99, 2.1, 6.61], [4.55, 1.94, 6.82], [2.26, 0.67, 6.86], [0.62, 0.46, 6.68], [2.94, 4.57, 8.01], [0.01, 4.54, 8.02], [2.35, 2.93, 7.97], [0.57, 2.9, 8.06], [0.56, 0.41, 9.47], [2.33, 0.41, 9.52], [0.0, 2.06, 9.49], [2.93, 2.09, 9.5], [0.59, 2.88, 10.9], [2.34, 2.91, 10.91], [0.0, 4.56, 10.91], [2.9, 4.55, 10.93], [2.9, 2.06, 12.33], [0.0, 2.07, 12.35], [2.34, 0.42, 12.35], [0.59, 0.39, 12.36], [2.93, 4.58, 13.76], [0.0, 4.55, 13.78], [2.34, 2.89, 13.78], [0.56, 2.91, 13.8], [0.56, 0.42, 15.2], [2.34, 0.41, 15.21], [0.0, 2.06, 15.22], [2.93, 2.09, 15.23], [0.59, 2.88, 16.63], [2.34, 2.91, 16.65], [0.0, 4.56, 16.65], [2.9, 4.55, 16.67], [2.89, 2.06, 18.08], [4.67, 2.08, 18.07], [2.34, 0.42, 18.09], [0.59, 0.39, 18.09], [2.91, 4.58, 19.5], [4.66, 4.55, 19.47], [2.31, 2.9, 19.52], [0.53, 2.9, 19.49], [0.56, 0.45, 20.93], [2.34, 0.46, 21.07], [4.64, 2.09, 20.94], [2.9, 2.11, 21.07], [0.55, 3.04, 22.21], [2.24, 3.09, 22.41], [4.5, 4.45, 22.03], [2.94, 4.65, 22.43], [2.99, 7.07, 6.61], [4.55, 6.91, 6.82], [2.26, 5.64, 6.86], [0.62, 5.42, 6.68], [2.94, 9.53, 8.01], [0.01, 9.51, 8.02], [2.35, 7.9, 7.97], [0.57, 7.87, 8.06], [0.56, 5.38, 9.47], [2.33, 5.38, 9.52], [0.0, 7.03, 9.49], [2.93, 7.06, 9.5], [0.59, 7.85, 10.9], [2.34, 7.88, 10.91], [0.0, 9.53, 10.91], [2.9, 9.52, 10.93], [2.9, 7.03, 12.33], [0.0, 7.04, 12.35], [2.34, 5.39, 12.35], [0.59, 5.36, 12.36], [2.93, 9.55, 13.76], [0.0, 9.52, 13.78], [2.34, 7.86, 13.78], [0.56, 7.88, 13.8], [0.56, 5.39, 15.2], [2.34, 5.38, 15.21], [0.0, 7.03, 15.22], [2.93, 7.06, 15.23], [0.59, 7.85, 16.63], [2.34, 7.88, 16.65], [0.0, 9.53, 16.65], [2.9, 9.52, 16.67], [2.9, 7.03, 18.06], [4.67, 7.05, 18.06], [2.33, 5.39, 18.07], [0.59, 5.37, 18.08], [2.93, 9.54, 19.48], [0.0, 9.51, 19.48], [2.33, 7.87, 19.48], [0.56, 7.88, 19.5], [0.55, 5.43, 20.89], [2.32, 5.42, 20.98], [4.66, 7.06, 20.92], [2.91, 7.08, 20.95], [0.57, 7.88, 22.31], [2.27, 7.94, 22.32], [4.63, 9.46, 22.29], [2.96, 9.51, 22.41], [2.99, 12.04, 6.61], [4.55, 11.88, 6.82], [2.26, 10.61, 6.86], [0.62, 10.39, 6.68], [2.94, 14.5, 8.01], [0.01, 14.48, 8.02], [2.35, 12.87, 7.97], [0.57, 12.84, 8.06], [0.56, 10.35, 9.47], [2.33, 10.35, 9.52], [0.0, 12.0, 9.49], [2.93, 12.03, 9.5], [0.59, 12.82, 10.9], [2.34, 12.85, 10.91], [0.0, 14.5, 10.91], [2.9, 14.49, 10.93], [2.9, 12.0, 12.33], [0.0, 12.01, 12.35], [2.34, 10.36, 12.35], [0.59, 10.33, 12.36], [2.93, 14.51, 13.76], [0.0, 14.49, 13.78], [2.34, 12.83, 13.78], [0.56, 12.85, 13.8], [0.56, 10.36, 15.2], [2.34, 10.35, 15.21], [0.0, 12.0, 15.22], [2.93, 12.03, 15.23], [0.59, 12.82, 16.63], [2.34, 12.85, 16.65], [0.0, 14.5, 16.65], [2.9, 14.49, 16.67], [2.9, 12.0, 18.06], [0.0, 12.01, 18.06], [2.34, 10.37, 18.07], [0.59, 10.34, 18.08], [2.95, 14.51, 19.5], [0.02, 14.47, 19.47], [2.35, 12.82, 19.5], [0.57, 12.83, 19.49], [0.58, 10.35, 20.91], [2.36, 10.34, 20.92], [0.02, 11.98, 20.92], [2.95, 11.97, 20.94], [0.63, 12.88, 22.23], [2.32, 12.81, 22.34], [4.6, 14.3, 22.0], [3.06, 14.35, 22.44], [2.99, 17.01, 6.61], [4.55, 16.85, 6.82], [2.26, 15.58, 6.86], [0.62, 15.36, 6.68], [2.94, 19.47, 8.01], [0.01, 19.45, 8.02], [2.35, 17.84, 7.97], [0.57, 17.81, 8.06], [0.56, 15.32, 9.47], [2.33, 15.32, 9.52], [0.0, 16.97, 9.49], [2.93, 17.0, 9.5], [0.59, 17.79, 10.9], [2.34, 17.82, 10.91], [0.0, 19.47, 10.91], [2.9, 19.46, 10.93], [2.9, 16.97, 12.33], [0.0, 16.98, 12.35], [2.34, 15.33, 12.35], [0.59, 15.3, 12.36], [2.93, 19.48, 13.76], [0.0, 19.46, 13.78], [2.34, 17.8, 13.78], [0.56, 17.82, 13.8], [0.56, 15.33, 15.2], [2.34, 15.32, 15.21], [0.0, 16.97, 15.22], [2.93, 17.0, 15.23], [0.59, 17.79, 16.63], [2.34, 17.82, 16.65], [0.0, 19.47, 16.65], [2.9, 19.46, 16.67], [2.9, 16.97, 18.08], [0.0, 16.99, 18.07], [2.35, 15.33, 18.08], [0.6, 15.31, 18.08], [2.93, 19.5, 19.53], [0.01, 19.46, 19.49], [2.33, 17.8, 19.53], [0.56, 17.81, 19.51], [0.6, 15.33, 20.9], [2.38, 15.3, 21.04], [0.02, 16.96, 20.95], [2.95, 16.96, 21.04], [0.62, 17.88, 22.25], [2.31, 17.84, 22.42], [4.57, 19.29, 22.03], [3.03, 19.42, 22.51], [1.93, 17.95, 44.42], [4.27, 19.3, 45.23], [4.28, 14.12, 42.76], [1.94, 15.75, 42.68], [1.94, 17.48, 40.42], [4.27, 19.11, 40.42], [4.28, 14.17, 38.14], [1.94, 15.8, 38.14], [1.94, 17.48, 35.85], [4.27, 19.11, 35.85], [4.28, 14.17, 33.57], [1.94, 15.8, 33.57], [1.94, 17.48, 31.28], [4.27, 19.11, 31.28], [4.28, 14.17, 29.0], [1.94, 15.8, 29.0], [1.77, 17.54, 26.89], [4.12, 19.02, 26.88], [4.06, 14.62, 24.63], [1.87, 16.23, 24.5], [1.93, 4.7, 44.42], [4.27, 6.05, 45.23], [4.28, 0.87, 42.76], [1.94, 2.5, 42.68], [1.94, 4.23, 40.42], [4.27, 5.86, 40.42], [4.28, 0.91, 38.14], [1.94, 2.55, 38.14], [1.94, 4.23, 35.85], [4.27, 5.86, 35.85], [4.28, 0.91, 33.57], [1.94, 2.55, 33.57], [1.94, 4.23, 31.28], [4.27, 5.86, 31.28], [4.28, 0.91, 29.0], [1.94, 2.55, 29.0], [1.91, 4.06, 26.66], [4.25, 5.73, 26.61], [3.76, 0.45, 24.46], [1.6, 2.07, 24.7], [1.93, 11.32, 44.42], [4.27, 12.67, 45.23], [4.28, 7.49, 42.76], [1.94, 9.13, 42.68], [1.94, 10.85, 40.42], [4.27, 12.49, 40.42], [4.28, 7.54, 38.14], [1.94, 9.17, 38.14], [1.94, 10.85, 35.85], [4.27, 12.49, 35.85], [4.28, 7.54, 33.57], [1.94, 9.17, 33.57], [1.94, 10.85, 31.28], [4.27, 12.49, 31.28], [4.28, 7.54, 29.0], [1.94, 9.17, 29.0], [2.32, 10.9, 26.65], [4.59, 12.61, 26.64], [3.18, 6.29, 24.04], [1.85, 10.65, 23.83]], "relaxed_positions_A": [[2.99, 2.1, 6.61], [4.55, 1.94, 6.82], [2.26, 0.67, 6.86], [0.62, 0.46, 6.68], [2.94, 4.57, 8.01], [0.01, 4.54, 8.02], [2.35, 2.93, 7.97], [0.57, 2.9, 8.06], [0.56, 0.41, 9.47], [2.33, 0.41, 9.52], [0.0, 2.06, 9.49], [2.93, 2.09, 9.5], [0.59, 2.88, 10.9], [2.34, 2.91, 10.91], [0.0, 4.56, 10.91], [2.9, 4.55, 10.93], [2.9, 2.06, 12.33], [0.0, 2.07, 12.35], [2.34, 0.42, 12.35], [0.59, 0.39, 12.36], [2.93, 4.58, 13.76], [0.0, 4.55, 13.78], [2.34, 2.89, 13.78], [0.56, 2.91, 13.8], [0.56, 0.42, 15.2], [2.34, 0.41, 15.21], [0.0, 2.06, 15.22], [2.93, 2.09, 15.23], [0.59, 2.88, 16.63], [2.34, 2.91, 16.65], [0.0, 4.56, 16.65], [2.9, 4.55, 16.67], [2.89, 2.06, 18.08], [4.67, 2.08, 18.08], [2.34, 0.42, 18.1], [0.59, 0.39, 18.1], [2.91, 4.58, 19.51], [4.66, 4.55, 19.48], [2.3, 2.9, 19.54], [0.53, 2.9, 19.5], [0.57, 0.46, 20.95], [2.34, 0.46, 21.08], [4.64, 2.1, 20.96], [2.89, 2.12, 21.08], [0.54, 3.06, 22.22], [2.23, 3.08, 22.44], [4.51, 4.47, 22.07], [2.94, 4.66, 22.45], [2.99, 7.07, 6.61], [4.55, 6.91, 6.82], [2.26, 5.64, 6.86], [0.62, 5.42, 6.68], [2.94, 9.53, 8.01], [0.01, 9.51, 8.02], [2.35, 7.9, 7.97], [0.57, 7.87, 8.06], [0.56, 5.38, 9.47], [2.33, 5.38, 9.52], [0.0, 7.03, 9.49], [2.93, 7.06, 9.5], [0.59, 7.85, 10.9], [2.34, 7.88, 10.91], [0.0, 9.53, 10.91], [2.9, 9.52, 10.93], [2.9, 7.03, 12.33], [0.0, 7.04, 12.35], [2.34, 5.39, 12.35], [0.59, 5.36, 12.36], [2.93, 9.55, 13.76], [0.0, 9.52, 13.78], [2.34, 7.86, 13.78], [0.56, 7.88, 13.8], [0.56, 5.39, 15.2], [2.34, 5.38, 15.21], [0.0, 7.03, 15.22], [2.93, 7.06, 15.23], [0.59, 7.85, 16.63], [2.34, 7.88, 16.65], [0.0, 9.53, 16.65], [2.9, 9.52, 16.67], [2.89, 7.03, 18.07], [4.66, 7.05, 18.07], [2.33, 5.39, 18.08], [0.58, 5.37, 18.08], [2.92, 9.54, 19.49], [-0.0, 9.52, 19.5], [2.32, 7.87, 19.5], [0.55, 7.88, 19.5], [0.54, 5.43, 20.9], [2.31, 5.43, 20.99], [4.64, 7.07, 20.94], [2.9, 7.09, 20.96], [0.55, 7.89, 22.33], [2.26, 7.93, 22.37], [4.6, 9.46, 22.3], [2.92, 9.52, 22.42], [2.99, 12.04, 6.61], [4.55, 11.88, 6.82], [2.26, 10.61, 6.86], [0.62, 10.39, 6.68], [2.94, 14.5, 8.01], [0.01, 14.48, 8.02], [2.35, 12.87, 7.97], [0.57, 12.84, 8.06], [0.56, 10.35, 9.47], [2.33, 10.35, 9.52], [0.0, 12.0, 9.49], [2.93, 12.03, 9.5], [0.59, 12.82, 10.9], [2.34, 12.85, 10.91], [0.0, 14.5, 10.91], [2.9, 14.49, 10.93], [2.9, 12.0, 12.33], [0.0, 12.01, 12.35], [2.34, 10.36, 12.35], [0.59, 10.33, 12.36], [2.93, 14.51, 13.76], [0.0, 14.49, 13.78], [2.34, 12.83, 13.78], [0.56, 12.85, 13.8], [0.56, 10.36, 15.2], [2.34, 10.35, 15.21], [0.0, 12.0, 15.22], [2.93, 12.03, 15.23], [0.59, 12.82, 16.63], [2.34, 12.85, 16.65], [0.0, 14.5, 16.65], [2.9, 14.49, 16.67], [2.9, 12.0, 18.06], [0.0, 12.01, 18.07], [2.34, 10.36, 18.08], [0.59, 10.34, 18.09], [2.94, 14.51, 19.51], [0.02, 14.48, 19.49], [2.34, 12.83, 19.52], [0.57, 12.83, 19.5], [0.57, 10.34, 20.93], [2.34, 10.34, 20.94], [0.01, 11.99, 20.94], [2.94, 11.97, 20.95], [0.63, 12.89, 22.24], [2.32, 12.82, 22.36], [4.61, 14.33, 22.04], [3.06, 14.35, 22.44], [2.99, 17.01, 6.61], [4.55, 16.85, 6.82], [2.26, 15.58, 6.86], [0.62, 15.36, 6.68], [2.94, 19.47, 8.01], [0.01, 19.45, 8.02], [2.35, 17.84, 7.97], [0.57, 17.81, 8.06], [0.56, 15.32, 9.47], [2.33, 15.32, 9.52], [0.0, 16.97, 9.49], [2.93, 17.0, 9.5], [0.59, 17.79, 10.9], [2.34, 17.82, 10.91], [0.0, 19.47, 10.91], [2.9, 19.46, 10.93], [2.9, 16.97, 12.33], [0.0, 16.98, 12.35], [2.34, 15.33, 12.35], [0.59, 15.3, 12.36], [2.93, 19.48, 13.76], [0.0, 19.46, 13.78], [2.34, 17.8, 13.78], [0.56, 17.82, 13.8], [0.56, 15.33, 15.2], [2.34, 15.32, 15.21], [0.0, 16.97, 15.22], [2.93, 17.0, 15.23], [0.59, 17.79, 16.63], [2.34, 17.82, 16.65], [0.0, 19.47, 16.65], [2.9, 19.46, 16.67], [2.9, 16.98, 18.08], [0.0, 16.99, 18.08], [2.35, 15.33, 18.09], [0.6, 15.31, 18.09], [2.93, 19.5, 19.54], [0.01, 19.46, 19.51], [2.34, 17.81, 19.55], [0.56, 17.81, 19.52], [0.61, 15.34, 20.91], [2.38, 15.3, 21.04], [0.03, 16.97, 20.97], [2.95, 16.97, 21.06], [0.64, 17.88, 22.27], [2.32, 17.84, 22.45], [4.59, 19.3, 22.08], [3.04, 19.42, 22.54], [2.01, 17.87, 44.45], [4.35, 19.22, 45.26], [4.36, 14.04, 42.8], [2.02, 15.67, 42.72], [2.02, 17.4, 40.46], [4.35, 19.03, 40.46], [4.35, 14.08, 38.17], [2.02, 15.72, 38.17], [2.02, 17.4, 35.89], [4.35, 19.03, 35.89], [4.35, 14.08, 33.6], [2.02, 15.72, 33.6], [2.02, 17.4, 31.32], [4.35, 19.03, 31.32], [4.35, 14.08, 29.03], [2.02, 15.72, 29.03], [1.84, 17.46, 26.93], [4.19, 18.94, 26.91], [4.13, 14.53, 24.67], [1.93, 16.17, 24.51], [2.01, 4.61, 44.45], [4.35, 5.96, 45.26], [4.36, 0.78, 42.8], [2.02, 2.42, 42.72], [2.02, 4.14, 40.46], [4.35, 5.78, 40.46], [4.35, 0.83, 38.17], [2.02, 2.46, 38.17], [2.02, 4.14, 35.89], [4.35, 5.78, 35.89], [4.35, 0.83, 33.6], [2.02, 2.46, 33.6], [2.02, 4.14, 31.32], [4.35, 5.78, 31.32], [4.35, 0.83, 29.03], [2.02, 2.46, 29.03], [1.93, 4.02, 26.72], [4.27, 5.69, 26.62], [3.87, 0.42, 24.51], [1.7, 2.02, 24.74], [2.01, 11.24, 44.45], [4.35, 12.59, 45.26], [4.36, 7.41, 42.8], [2.02, 9.04, 42.72], [2.02, 10.77, 40.46], [4.35, 12.4, 40.46], [4.35, 7.46, 38.17], [2.02, 9.09, 38.17], [2.02, 10.77, 35.89], [4.35, 12.4, 35.89], [4.35, 7.46, 33.6], [2.02, 9.09, 33.6], [2.02, 10.77, 31.32], [4.35, 12.4, 31.32], [4.35, 7.46, 29.03], [2.02, 9.09, 29.03], [2.41, 10.81, 26.67], [4.67, 12.53, 26.69], [3.18, 6.27, 24.05], [1.84, 10.65, 23.89]], "largest_force_eV_per_A": 0.06}, "notes_on_the_results": {"warnings": ["r²SCAN inverts InSb's bands, at least with spin–orbit coupling, so its shifts are those of its p and s levels at Γ, which were told apart once beforehand. Its edges are less sure for that.", "The joined cell has rearranged, moving an atom of In in InSb by 1.7 Å, and another search could end elsewhere.", "The crystals have begun to react or mix, and the values include that. These atoms have lost at least half of their shortest bonds to their own crystal, and are bonded to the other: 1 In of InSb (from Sb to N) and 1 Sb of InSb (from In to N)."]}, "run_times": ["structure search with the learned potential PET-MAD and D3 (252 atoms): 665 s on 16 vCPUs (AMD EPYC).", "r²SCAN+rVV10 potentials and edges of a bulk crystal in our DFT code, 2 runs (2 to 16 atoms): 5 to 6 s each on 16 vCPUs (AMD EPYC).", "HSE06 band edges of a bulk crystal in our DFT code, 2 runs (2 to 16 atoms): 6 to 7 s each on 16 vCPUs (AMD EPYC).", "r²SCAN+rVV10 relaxation of a slab in our DFT code, 5 runs (60 to 252 atoms): 79 to 2,161 s each on 16 vCPUs (AMD EPYC, Intel Xeon).", "r²SCAN+rVV10 single point of a slab in our DFT code, 5 runs (60 to 252 atoms): 72 to 551 s each on 16 vCPUs (Intel Xeon)."]}